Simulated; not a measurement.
{"material": "Cmcm SnSe(010) on I-42d MgGeAs₂(001)", "family": "junctions of semiconductors and insulators", "design": {"substrate": "MgGeAs2", "film": "SnSe Cmcm", "fit": 1}, "method": "One abrupt interface between two stoichiometric slabs in vacuum, at 0 K, with the film strained to the substrate. Indices are on the axes of each space group's standard setting. Each crystal was relaxed beforehand in r²SCAN+rVV10 in VASP. The learned potential PET-MAD ranked its faces and endings, and with D3 chose the arrangement, and but for magnetic metals and some other magnets set the film's thinning and inner displacements and each slab's far face, which DFT holds as they are. r²SCAN+rVV10 in our DFT code (PAW, 480 eV, dipole correction) relaxed up to 6 Å on each side of the interface, and the same atoms of each slab alone, for up to three pairs of endings. The values are those of the pair with the highest work of separation less the cost of its two cuts, which is the potential's less what the bare slabs gain in DFT. Band edges are those of the unstrained bulk crystals in HSE06, plus any spin–orbit shift from r²SCAN in VASP, lined up by the atoms' potentials in each slab's middle, and followed to the interface along any field there.", "check_against_measurements": {"summary": "The valence offsets were compared with published measurements on 103 pairs, whatever face was measured, and the conduction offsets on 40, many of them derived from measured gaps. They were 0.91 and 0.93 eV off (root mean square). Half of the valence offsets were within 0.38 eV, but 19 missed by over 1 eV, and the worst by 3.9 eV. Sorted afterwards, those with a face that is said to be made neutral by a partly filled plane, or with a warning of a field, did no better than predicting no change, and those with a gap of over 6 eV were about 1.2 eV off. The work and the dipole are unchecked. About a fifth of the library was added after this comparison: most of its magnets, ordered alloys and semimetals, every crystal of over 24 atoms, and those with Pr, Nd or a noble gas.", "properties": {"valence offset": {"bar": "missed, with a mean error in a change of 0.92 eV, against a bar of 0.35 and 1.76 for predicting no change", "least_change_taken_as_resolved": "0.95 eV"}, "conduction offset": {"bar": "missed, with a mean error in a change of 0.70 eV, against a bar of 0.35 and 1.42 for predicting no change", "least_change_taken_as_resolved": "0.95 eV"}}}, "known_limit": "Our DFT code often warns that a k-mesh, which is shifted off Γ, lacks the crystal's symmetry. For 107 bulk crystals with that warning, the HSE06 gaps were within 0.1 eV of VASP's. Its effect on the slabs is untested.", "warnings": ["Nothing tests how far the two crystals would react in time, or whether this interface could be grown. Other faces, endings or oxygen contents can give very different values."], "caution": "Some of these results are doubtful; see the notes after them.", "substrate": {"formula": "MgGeAs2", "space_group": "I-42d", "lattice_lengths_A": [5.944, 5.944, 11.071], "face": "(001)", "cells_in_the_ending": 1, "outer_planes_before_relaxing": "As, MgGe at 1.4 Å, As₂ at 2.8 Å (the cut goes through a plane of As₂, and leaves it partly filled, with As)", "on_the_relaxed_bare_face": "each element's outermost atom lies at a depth of 0.0 Å for As, 1.2 Å for Mg and 1.6 Å for Ge", "hse06_gap_eV": 1.51, "r2scan_rvv10_gap_without_spin_orbit_coupling_eV": 1.25, "spin_orbit_coupling_included": true, "bare_ionisation_energy_eV": 5.52, "bare_electron_affinity_eV": 4.0}, "film": {"formula": "SnSe", "space_group": "Cmcm", "lattice_lengths_A": [4.255, 11.738, 4.228], "face": "(010)", "cells_in_the_ending": 1, "outer_planes_before_relaxing": "SnSe, SnSe at 2.8 Å", "on_the_relaxed_bare_face": "each element's outermost atom lies at a depth of 0.0 Å for Sn and 0.3 Å for Se", "note": "The lattice lengths are the unstrained crystal's, and the bare levels the strained film's.", "hse06_gap_eV": 0.49, "r2scan_rvv10_gap_without_spin_orbit_coupling_eV": 0.32, "spin_orbit_coupling_included": true, "bare_ionisation_energy_eV": 4.37, "bare_electron_affinity_eV": 3.88}, "fit": "2 cells of SnSe(010) on 1 of MgGeAs₂(001), with [10-1] along [100], in 35.3 Å² and 64 atoms; the film is strained by −0.6% and −1.2% in the plane and +0.6% along its normal", "values": {"valence_offset_eV": 0.15, "conduction_offset_eV": -0.88, "work_of_separation_J_per_m2": 0.76, "shortest_distance_across_A": 2.56, "interface_dipole_eV": -1.0, "alignment": "between types I and II, as the two valence edges are nearly level"}, "standard_errors": {}, "definitions": {"valence_offset_eV": "The film's valence edge less the substrate's.", "conduction_offset_eV": "The film's conduction edge less the substrate's.", "work_of_separation_J_per_m2": "The energy to part the interface into two relaxed slabs, with the film still strained.", "shortest_distance_across_A": "The shortest distance between an atom of the substrate and one of the film.", "interface_dipole_eV": "How far joining raises the film's levels against the substrate's, from where a common vacuum level puts them."}, "search": ["the learned potential PET-MAD, with D3's dispersion, relaxed 32 placings, and has a work of separation of 0.75 J/m² for this one", "MgGeAs₂ ends, before relaxing and in one cell of its face, in As, MgGe at 1.4 Å, As₂ at 2.8 Å (the cut goes through a plane of As₂, and leaves it partly filled, with As)", "SnSe ends, before relaxing and in one cell of its face, in SnSe, SnSe at 2.8 Å"], "other_endings": [], "bonding": "shortest distance across 2.56 Å (Sn–As, the film's atom first); contacts within 1.17 times their covalent radii and 0.7 Å of both atoms' shortest: Sn–As 2.8 per nm² at 2.56 Å, Sn–Ge 2.8 per nm² at 2.78 Å, Sn–Mg 2.8 per nm² at 2.99 Å", "structure": {"cell_A": [[5.944, 0.0, 0.0], [0.0, 5.944, 0.0], [0.0, 0.0, 60.48]], "symbols": "As Mg Ge As As Mg Ge As As Mg Ge As As Mg Ge As As Mg Ge As As Mg Ge As As Mg Ge As As Mg Ge As Sn Se Se Sn Sn Se Se Sn Sn Se Se Sn Sn Se Se Sn Sn Se Se Sn Sn Se Se Sn Sn Se Se Sn Sn Se Se Sn", "substrate_atoms": 32, "positions_from_the_learned_potential_A": [[3.68, 4.07, 7.93], [5.73, 3.31, 9.28], [3.32, 5.51, 9.64], [1.44, 4.6, 10.83], [4.55, 1.36, 10.72], [2.98, 2.93, 12.15], [0.0, 0.03, 12.23], [1.34, 1.49, 13.58], [4.61, 4.46, 13.58], [2.97, 0.0, 14.97], [0.0, 2.97, 14.97], [4.46, 1.63, 16.35], [1.49, 4.31, 16.35], [0.0, 0.0, 17.73], [2.97, 2.97, 17.73], [4.31, 4.46, 19.12], [1.63, 1.49, 19.12], [0.0, 2.97, 20.5], [2.97, 0.0, 20.5], [1.49, 4.61, 21.89], [4.46, 1.34, 21.89], [2.97, 2.97, 23.27], [0.0, 0.0, 23.27], [1.37, 1.47, 24.63], [4.6, 4.46, 24.66], [2.93, 5.9, 26.08], [0.02, 2.95, 26.0], [4.44, 1.66, 27.36], [1.39, 4.29, 27.49], [0.02, 0.15, 28.84], [3.08, 3.09, 28.81], [2.28, 0.99, 29.8], [3.07, 3.43, 52.55], [3.22, 0.53, 52.28], [3.21, 3.5, 49.84], [3.02, 0.48, 49.56], [4.81, 2.01, 46.6], [1.84, 2.01, 46.33], [4.81, 2.01, 43.88], [1.83, 2.01, 43.61], [3.32, 3.49, 40.7], [3.32, 0.52, 40.43], [3.32, 3.49, 37.98], [3.32, 0.52, 37.71], [5.0, 1.64, 34.84], [4.98, 4.98, 34.33], [4.82, 2.06, 32.04], [1.42, 2.06, 31.96], [0.1, 0.46, 52.55], [0.25, 3.5, 52.28], [0.24, 0.53, 49.84], [0.05, 3.46, 49.56], [1.84, 4.98, 46.6], [4.81, 4.98, 46.33], [1.84, 4.98, 43.88], [4.81, 4.98, 43.61], [0.35, 0.52, 40.7], [0.35, 3.49, 40.43], [0.35, 0.52, 37.98], [0.35, 3.49, 37.71], [2.36, 4.73, 34.84], [1.95, 1.61, 34.47], [1.89, 4.61, 32.06], [4.26, 4.63, 30.87]], "relaxed_positions_A": [[3.68, 4.07, 7.93], [5.73, 3.31, 9.28], [3.32, 5.51, 9.64], [1.44, 4.6, 10.83], [4.55, 1.36, 10.72], [2.98, 2.93, 12.15], [0.0, 0.03, 12.23], [1.34, 1.49, 13.58], [4.61, 4.46, 13.58], [2.97, 0.0, 14.97], [0.0, 2.97, 14.97], [4.46, 1.63, 16.35], [1.49, 4.31, 16.35], [0.0, 0.0, 17.73], [2.97, 2.97, 17.73], [4.31, 4.46, 19.12], [1.63, 1.49, 19.12], [0.0, 2.97, 20.5], [2.97, 0.0, 20.5], [1.49, 4.61, 21.89], [4.46, 1.34, 21.89], [2.97, 2.97, 23.27], [0.0, 0.0, 23.27], [1.36, 1.47, 24.64], [4.6, 4.45, 24.66], [2.93, 5.89, 26.07], [0.02, 2.96, 26.01], [4.44, 1.64, 27.37], [1.39, 4.31, 27.5], [0.04, 0.19, 28.88], [3.05, 3.06, 28.79], [2.29, 0.99, 29.84], [3.1, 3.4, 52.57], [3.25, 0.5, 52.3], [3.24, 3.47, 49.86], [3.05, 0.45, 49.59], [4.84, 1.98, 46.63], [1.87, 1.98, 46.35], [4.84, 1.98, 43.91], [1.86, 1.98, 43.64], [3.35, 3.46, 40.72], [3.35, 0.49, 40.45], [3.35, 3.46, 38.01], [3.35, 0.49, 37.73], [5.0, 1.66, 34.85], [5.02, 4.97, 34.45], [4.83, 2.06, 32.04], [1.44, 2.08, 31.99], [0.13, 0.43, 52.57], [0.28, 3.47, 52.3], [0.27, 0.5, 49.86], [0.08, 3.43, 49.59], [1.86, 4.95, 46.63], [4.84, 4.95, 46.35], [1.87, 4.95, 43.91], [4.83, 4.95, 43.64], [0.38, 0.49, 40.72], [0.38, 3.46, 40.45], [0.38, 0.49, 38.01], [0.38, 3.46, 37.73], [2.39, 4.72, 34.86], [1.95, 1.64, 34.5], [1.94, 4.62, 32.08], [4.26, 4.58, 30.78]], "largest_force_eV_per_A": 0.023}, "notes_on_the_results": {"warnings": ["MgGeAs₂'s bare levels, and so the dipole, are those of its partly filled plane, and may be far from a real surface's. So may the line-up, where the crystals hardly bond.", "The joined cell has rearranged, moving an atom of Sn in SnSe by 1.3 Å, and another search could end elsewhere.", "The crystals have begun to react or mix, and the values include that. These atoms have lost at least half of their shortest bonds to their own crystal, and are bonded to the other: 1 Sn of SnSe (from Se to Ge)."]}, "run_times": ["structure search with the learned potential PET-MAD and D3 (64 atoms): 102 s on 16 vCPUs (AMD EPYC).", "r²SCAN+rVV10 potentials and edges of a bulk crystal in our DFT code, 2 runs (4 to 8 atoms): 6 s each on 16 vCPUs (AMD EPYC).", "HSE06 band edges of a bulk crystal in our DFT code, 2 runs (4 to 8 atoms): 9 to 21 s each on 16 vCPUs (AMD EPYC).", "r²SCAN+rVV10 relaxation of a slab in our DFT code, 3 runs (32 to 64 atoms): 23 to 240 s each on 16 vCPUs (AMD EPYC, Intel Xeon).", "r²SCAN+rVV10 single point of a slab in our DFT code, 3 runs (32 to 64 atoms): 20 to 81 s each on 16 vCPUs (AMD EPYC, Intel Xeon)."]}